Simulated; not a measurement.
{"film": "amorphous In–Ga–Zn oxide (In:Ga:Zn = 5:1:3)", "defect": "two H in an oxygen vacancy", "series": "Pairs of H in oxygen vacancies in amorphous In–Ga–Zn oxide (In:Ga:Zn = 5:1:3), from site to site", "method": "Plane-wave PAW DFT in our DFT code, at the one k-point (¼, ¼, ¼) and at the film's own fixed lattice. r²SCAN found the structures, with the middle of a smooth cutoff at 330 eV in the searches and then at 540 eV. HSE06, DD-PBE0 and HISS are single points at those structures, at 510 eV. DD-PBE0 has 1/ε∞ = 0.255 of exact exchange, by the film's calculated ε∞, and HISS is a double range-separated hybrid. An even number of electrons was relaxed without spin, and then tested for a lower magnetic state in r²SCAN, but in the hybrids only at saddles with a narrow gap. \"HSE06, relaxed\" is no single point, but has each structure converged again in HSE06. At each charge DFT relaxed starting structures about the site, and for a full shell that stayed there a learned potential proposed more. The lowest form at the site was taken, which needn't be the lowest in the cell. Where hops were searched, it then settled, step by step, into any lower minimum that it reaches with its electrons kept, either over less than 0.2 eV or, if that minimum is no hop away, by a way no higher than its lowest hop. Values are for the settled form unless they say otherwise. At charge 0 only forms with both H on metals were searched, and others may lie lower. At +2, which was searched less widely, the pair is H₂, or one H on metal with a hydroxyl near it. A hop moves an O or H by over 1.5 Å to another site, or changes what an H is bonded to. It keeps any trapped electrons at every minimum and saddle on its way, and in r²SCAN has a barrier back of at least 0.15 eV. Its barrier is r²SCAN's highest saddle over the start, with no zero-point energy or correction for images. Where it has several, those within 0.1 eV of that one were tested too, and some lower ones, as where its prefactor is large. Its rate adds the waiting time over any of them that lengthens the wait by a quarter or more in some method. An untested one may still be the slowest. A rate is along that one way, and counts no time in any minimum but the start. A hop's end may fall further. A single hop may be undone, so these aren't the activation energies of diffusion. Climbing-image nudged elastic bands (NEBs) ran towards the likeliest neighbouring minima. A saddle was sought at each hump, and any that converged was relaxed down both sides, until saddles, or NEBs with no hump, joined the two ends, or a few rounds had run. The lowest hops found are given, with each sort of end in turn. Rates are from harmonic transition-state theory with quantum modes and no thermal expansion, times Skodje and Truhlar's tunnelling factor for a parabolic barrier. A prefactor is one saddle's rate divided by exp(−barrier/kT), so it includes the zero-point energy, which the barrier leaves out. Every method's rate has r²SCAN's prefactor, in which any other mode within 15 cm⁻¹ of zero counts as 15. The modes are the whole cell's, at the lower cutoff. Structures and charges are r²SCAN's. In, Ga and Zn count as bonded to O within 2.65, 2.35 and 2.5 Å, and to H within 2.45, 2.2 and 2.25. A bond to O is broken or made if it passes that by 0.15 Å on both sides. Coordinates are in Å from the O, the vacant site, the H or the middle of two H.", "film's_making": "The film is modelled by 6 cubic, periodic and stoichiometric cells of 168 atoms, with no surface and no hydrogen of their own. A learned potential cooled each from a melt, at 10 K/ps from 1,900 to 700 K, at no pressure. 2 more of this film's cells were dropped for beginning to crystallise. r²SCAN relaxed the cells to zero pressure, though a cube keeps a shear stress of about 1 GPa, and aged them: it put a vacancy (neutral, and +2) or a proton at each O, or a hydride beside each metal atom, relaxed, undid that and relaxed again, and kept any form that was over 0.04 eV lower with no O–O or metal–metal bond. A wider search can still find lower ones. A sputtered or ALD film isn't made so, and its structure may differ.", "known_errors": "At 34 sites r²SCAN's search was repeated with twice the effort and another seed. Of their 50 lowest barriers, 37 stayed within 0.05 eV. The rest moved by a median of 24%, and three several-fold, mostly as the defect began in another form. At the full cutoff and with opposite finite differences, 12 hops' r²SCAN prefactors moved by 0.08 of a decade (root mean square; 20%), but the harmonic approximation itself wasn't tested. Converged again in cells eight times as large, in r²SCAN at the lower cutoff, 61 barriers moved by 0.10 eV (root mean square; 12% of their mean), and most where the defect rearranges the film widely. Nine more had saddles whose filled level lay over r²SCAN's conduction edge or within 0.3 eV of it, and at least four of those ionised. Even with their electrons kept at the defect, the nine fell by 25% on average (17% in HSE06 at those structures), and two by over 75%. At the same structures, 31 r²SCAN barriers differed in VASP by 0.05 eV (root mean square; 6%). Against the RPA at the same structures, 36 barriers of defects with H were on average 12% lower in r²SCAN, and 7 to 8% in HSE06 and DD-PBE0, while HISS's scattered by 12%. For 24 of bare vacancies, the root mean square difference was 5% in HSE06 and DD-PBE0, 10% in r²SCAN and 14% in HISS.", "lab_check": "We found no measured barrier or rate that is known to be this defect's, so these values are unchecked. Models of films' anneals and transistors' drift that were built on like calculations have missed their tests against measurements.", "cell": {"atoms": "In40 Ga8 Zn24 O96", "side_Å": 12.89, "film's_density_g/cm³": 6.31}, "site": "cell 1, site 163 (In2Zn), an O that was chosen at random, apart from its cell's others", "charges": [{"charge": "0", "start": {"vacant_O_site_in_the_perfect_film": {"its_metals_(and_how_many_O_each_has)": "Zn at 1.99 Å (5 O), In at 2.05 Å (5 O), In at 2.09 Å (6 O)", "Bader_charge_e": -1.27, "electron's_potential_energy_over_the_mean_at_O_eV": 0.61}, "hydrogen_is": "two H on metals", "hydrogen": [{"nearest_O_Å": 2.781, "its_metals": "In at 1.94 Å (4 O), In at 2.06 Å (5 O)", "other_H_Å": 5.041, "Bader_charge_e": -0.48}, {"nearest_O_Å": 2.642, "its_metals": "In at 1.82 Å (5 O), Zn at 1.99 Å (4 O)", "other_H_Å": 5.041, "Bader_charge_e": -0.43}]}, "search": "61 relaxations at neighbouring places, 23 NEBs and 23 saddles", "ionising": "It can give electrons to the conduction band, as it becomes H₂. In r²SCAN the lowest such way found has its top 1.75 eV over the start. That is only an upper bound, and has no rate, since the band lies well over its true edge at this k-point.", "hops": [{"hop": "H moves among the metals", "saddles_on_the_way": 1, "H_moves_Å": [0.05, 3.31], "film's_change": {"furthest_move": "Zn by 0.51 Å", "move_over_0.5_Å": "1 Zn", "bonds_broken": "1 Zn–O", "bonds_made": "1 Zn–O"}, "saddle": {"its_unstable_mode_moves_most": "H", "hydrogen": [{"nearest_O_Å": 2.792, "its_metals": "In at 1.95 Å (5 O), In at 2.11 Å (5 O)", "other_H_Å": 5.002, "Bader_charge_e": -0.47}, {"nearest_O_Å": 2.255, "its_metals": "Zn at 1.63 Å (3 O), Zn at 1.87 Å (4 O)", "other_H_Å": 5.002, "Bader_charge_e": -0.44}], "atoms_within_3.5_Å_of_the_moving_H_xyz": "H 0.00 0.00 0.00; Zn 0.56 -0.46 -1.46; Zn -0.09 -1.62 0.93; O 0.17 0.12 2.25; O 0.20 -2.34 -0.93; Zn 1.70 1.19 1.58; O -1.18 0.13 -2.37; Ga -1.43 1.03 2.00; O -1.59 2.24 0.56; O 0.58 2.68 -1.44; In -1.90 2.08 -1.49; O 2.12 0.00 -2.42; O 1.58 -2.30 1.93", "imaginary_wavenumber_cm⁻¹": 135}, "end": {"hydrogen_is": "two H on metals", "hydrogen": [{"nearest_O_Å": 2.824, "its_metals": "In at 1.92 Å (4 O), In at 2.12 Å (5 O)", "other_H_Å": 5.697, "Bader_charge_e": -0.47}, {"nearest_O_Å": 2.451, "its_metals": "Zn at 1.66 Å (3 O), Zn at 1.70 Å (4 O)", "other_H_Å": 5.697, "Bader_charge_e": -0.44}]}, "end_over_the_start_eV": {"r²SCAN": 0.39, "HSE06": 0.47, "DD-PBE0": 0.47, "HISS": 0.55, "HSE06, relaxed": 0.48}, "barrier_eV": {"r²SCAN": 0.69, "HSE06": 0.8, "DD-PBE0": 0.8, "HISS": 0.93, "HSE06, relaxed": 0.82}, "barrier's_range_across_methods": {"eV": 0.24, "percent_of_their_mean": 29}, "zero-point_change_eV": -0.05, "rates": {"100 °C": {"prefactor_THz": 63.0, "log10_of_the_rate_per_second": {"r²SCAN": 4.4, "HSE06": 3.0, "DD-PBE0": 2.9, "HISS": 1.2, "HSE06, relaxed": 2.7}, "range_in_decades": 3.2, "H's_rate_over_D's": 1.2}, "250 °C": {"prefactor_THz": 54.0, "log10_of_the_rate_per_second": {"r²SCAN": 7.0, "HSE06": 6.0, "DD-PBE0": 6.0, "HISS": 4.8, "HSE06, relaxed": 5.8}, "range_in_decades": 2.3, "H's_rate_over_D's": 1.1}, "400 °C": {"prefactor_THz": 51.0, "log10_of_the_rate_per_second": {"r²SCAN": 8.5, "HSE06": 7.7, "DD-PBE0": 7.7, "HISS": 6.7, "HSE06, relaxed": 7.6}, "range_in_decades": 1.8, "H's_rate_over_D's": 1.1}}}, {"hop": "H moves among the metals", "saddles_on_the_way": 2, "H_moves_Å": [0.19, 5.6], "film's_change": {"furthest_move": "O by 0.85 Å", "move_over_0.5_Å": "4 O, 3 Zn and 3 In", "bonds_broken": "7 In–O and 3 Zn–O", "bonds_made": "4 In–O and 3 Zn–O"}, "saddle": {"its_unstable_mode_moves_most": "H", "hydrogen": [{"nearest_O_Å": 2.692, "its_metals": "Zn at 1.95 Å (4 O), In at 2.04 Å (3 O), In at 2.07 Å (5 O)", "other_H_Å": 2.497, "Bader_charge_e": -0.5}, {"nearest_O_Å": 2.266, "its_metals": "In at 1.82 Å (3 O), In at 2.00 Å (5 O)", "other_H_Å": 2.497, "Bader_charge_e": -0.42}], "atoms_within_3.5_Å_of_the_moving_H_xyz": "H 0.00 0.00 0.00; In 1.22 0.10 1.35; In -1.42 -1.25 -0.64; O -2.04 0.90 -0.40; O 2.19 0.40 -0.58; O -0.73 -1.84 1.33; H 0.33 1.91 1.57; O 0.43 -2.21 -1.45; Ga 2.05 -1.43 -0.98; In -0.97 2.68 0.16; Zn 1.37 1.35 -2.22; O 2.05 -1.97 0.88; O 0.60 2.91 -1.33; Zn -1.39 -1.01 2.85; O -1.94 -0.79 -2.72", "imaginary_wavenumber_cm⁻¹": 92}, "end": {"hydrogen_is": "two H on metals", "hydrogen": [{"nearest_O_Å": 2.889, "its_metals": "In at 1.89 Å (4 O), In at 2.03 Å (5 O)", "other_H_Å": 2.956, "Bader_charge_e": -0.47}, {"nearest_O_Å": 2.325, "its_metals": "Zn at 1.81 Å (4 O), In at 1.88 Å (5 O)", "other_H_Å": 2.956, "Bader_charge_e": -0.45}]}, "end_over_the_start_eV": {"r²SCAN": 1.46, "HSE06": 1.32, "DD-PBE0": 1.32, "HISS": 1.25, "HSE06, relaxed": 1.32}, "barrier_eV": {"r²SCAN": 1.74, "HSE06": 1.52, "DD-PBE0": 1.52, "HISS": 1.38, "HSE06, relaxed": 1.54}, "barrier's_range_across_methods": {"eV": 0.36, "percent_of_their_mean": 23}, "zero-point_change_eV": 0.07, "rates": {"100 °C": {"prefactor_THz": 0.18, "log10_of_the_rate_per_second": {"r²SCAN": -12.2, "HSE06": -9.2, "DD-PBE0": -9.3, "HISS": -7.3, "HSE06, relaxed": -9.6}, "range_in_decades": 4.9, "H's_rate_over_D's": 0.9}, "250 °C": {"prefactor_THz": 0.26, "log10_of_the_rate_per_second": {"r²SCAN": -5.3, "HSE06": -3.2, "DD-PBE0": -3.2, "HISS": -1.9, "HSE06, relaxed": -3.5}, "range_in_decades": 3.5, "H's_rate_over_D's": 0.9}, "400 °C": {"prefactor_THz": 0.31, "log10_of_the_rate_per_second": {"r²SCAN": -1.5, "HSE06": 0.1, "DD-PBE0": 0.1, "HISS": 1.2, "HSE06, relaxed": -0.1}, "range_in_decades": 2.7, "H's_rate_over_D's": 1.0}}}, {"hop": "from two H on metals to one H on metal and a hydroxyl", "saddles_on_the_way": 2, "H_moves_Å": [0.49, 3.14], "film's_change": {"furthest_move": "O by 0.78 Å", "move_over_0.5_Å": "5 O, 2 Zn and 1 In", "bonds_broken": "4 In–O and 3 Zn–O", "bonds_made": "4 In–O and 2 Zn–O"}, "saddle": {"its_unstable_mode_moves_most": "H", "hydrogen": [{"nearest_O_Å": 2.642, "its_metals": "Zn at 1.83 Å (4 O), In at 1.91 Å (5 O)", "other_H_Å": 2.894, "Bader_charge_e": -0.48}, {"nearest_O_Å": 1.348, "next_O_Å": 2.58, "between_those_O_Å": 3.08, "nearest_O's_metals": "Zn at 1.96 Å (4 O), In at 2.13 Å (5 O), In at 2.13 Å (5 O)", "its_metals": "In at 1.87 Å (4 O), Zn at 2.04 Å (4 O)", "other_H_Å": 2.894, "Bader_charge_e": 0.03}], "atoms_within_3.5_Å_of_the_moving_H_xyz": "H 0.00 0.00 0.00; O -0.93 -0.94 -0.24; In 1.64 0.88 0.21; Zn -1.46 -0.04 1.42; O 2.08 -1.32 -0.77; In 0.35 -2.61 -0.59; In -1.72 -0.49 -2.16; H 0.07 2.89 0.08; O 1.85 1.31 -2.00; Ga 1.82 -0.49 -2.48; O -1.99 1.64 -1.85; O 0.19 -1.22 -2.92; O 1.90 1.30 2.28; O -1.03 1.03 3.06; O -3.08 1.15 1.15", "imaginary_wavenumber_cm⁻¹": 1023}, "end": {"hydrogen_is": "one H on metal and a hydroxyl", "hydrogen": [{"nearest_O_Å": 2.644, "its_metals": "Zn at 1.84 Å (4 O), In at 1.90 Å (5 O)", "other_H_Å": 3.106, "Bader_charge_e": -0.48}, {"nearest_O_Å": 1.009, "next_O_Å": 2.56, "between_those_O_Å": 3.06, "nearest_O's_metals": "Zn at 2.00 Å (4 O), In at 2.19 Å (5 O), In at 2.21 Å (5 O)", "other_H_Å": 3.106, "Bader_charge_e": 0.44}], "trapped_electrons": {"of_the_highest_filled_level": "In with 4 O has 18% (and gains 0.74 e)"}}, "end_over_the_start_eV": {"r²SCAN": 1.48, "HSE06": 1.26, "DD-PBE0": 1.29, "HISS": 1.33, "HSE06, relaxed": 1.25}, "barrier_eV": {"r²SCAN": 1.74, "HSE06": 1.57, "DD-PBE0": 1.58, "HISS": 1.57, "HSE06, relaxed": 1.6}, "barrier's_range_across_methods": {"eV": 0.17, "percent_of_their_mean": 11}, "zero-point_change_eV": -0.01, "rates": {"100 °C": {"prefactor_THz": 14.0, "log10_of_the_rate_per_second": {"HSE06": -8.1, "DD-PBE0": -8.3, "HISS": -8.1, "HSE06, relaxed": -8.4}, "range_in_decades": 0.4, "H's_rate_over_D's": 2.4}, "250 °C": {"prefactor_THz": 8.5, "log10_of_the_rate_per_second": {"HSE06": -2.2, "DD-PBE0": -2.3, "HISS": -2.2, "HSE06, relaxed": -2.5}, "range_in_decades": 0.3, "H's_rate_over_D's": 1.8}, "400 °C": {"prefactor_THz": 7.0, "log10_of_the_rate_per_second": {"HSE06": 1.1, "DD-PBE0": 1.0, "HISS": 1.1, "HSE06, relaxed": 0.9}, "range_in_decades": 0.2, "H's_rate_over_D's": 1.6}}, "notes": ["At the saddle, in r²SCAN, the highest filled level lies over the conduction edge or within 0.3 eV of it, so in a larger cell the band may take its electrons.", "At the end, in r²SCAN and HSE06, the highest filled level lies over the conduction edge or within 0.3 eV of it, so in a larger cell the band may take its electrons."]}]}], "note_on_the_runs": "A run of rough relaxations has up to four, with the time of all and the steps of the longest.", "run_times": ["rough r²SCAN relaxations of a search, in our DFT code, 16 runs (169 atoms): 248 to 792 s each on 8 vCPUs (AMD EPYC).", "rough r²SCAN bands, with their saddles and descents, in our DFT code, 23 runs (169 atoms): 115 to 2,468 s each on 8 vCPUs (AMD EPYC, Intel Xeon).", "r²SCAN saddle search and single point, in our DFT code, 4 runs (169 atoms): 298 to 344 s each on 8 vCPUs (AMD EPYC).", "single points in HSE06, DD-PBE0, HISS, with the search for lower states, in our DFT code, 6 runs (169 atoms): 46 to 114 s each on one H200.", "HSE06 saddle search and single point, in our DFT code, 3 runs (169 atoms): 28 to 39 s each on one H200.", "r²SCAN relaxation and single point, in our DFT code, 3 runs (169 atoms): 246 to 330 s each on 8 vCPUs (AMD EPYC, Intel Xeon).", "HSE06 relaxation and single point, in our DFT code, 3 runs (169 atoms): 24 to 30 s each on one H200.", "the whole cell's rough r²SCAN force constants, by finite differences, in our DFT code, 4 runs (169 atoms): 205 to 243 s each on one H200."]}